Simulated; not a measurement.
{"series": "Ordered monolayers: R = octyl; Si(111), with one H on each top Si atom; 3.13 molecules per nm²", "what_changes": "the head", "about": "These values are gathered from the members' own records, and the series may have further members that aren't given here. A pair of members is compared in the methods that have both. The methods disagree on it if two put it in opposite orders, each by more than any stated margin, and it's otherwise too close to tell if one is within that margin. Signs are counted likewise. A percentage is null where the mean size is within the margin. Agreement between methods doesn't show that they're right.", "quantities": [{"quantity": "the energy of the equation, per molecule, in eV", "methods_and_checks": ["Plane-wave PAW DFT in VASP 6.6.1, at 0 K with no vibrations. rev-vdW-DF2 relaxed the structures, and r²SCAN+rVV10, optB88-vdW and BEEF-vdW are single points on those. These calculations missed our marks against measured monolayers, as their changes of work function are off by 69 to 87%, mostly too negative, and their energies are unchecked. A second, harder search of 55 random layers found a packing over 0.1 eV lower for 3 of them, by up to 0.3 eV (16%). It moved their changes of work function, which depend strongly on the packing, by about 0.14 eV (12%) on average, and by up to 1.6 eV."], "members": [{"member": "Si–H* + R–CH=CH₂ → Si–CH₂CH₂R*", "rev-vdW-DF2": -1.92, "r²SCAN+rVV10": -1.98, "optB88-vdW": -2.17, "BEEF-vdW": -1.65}, {"member": "Si–H* + R–C≡CH → Si–CH=CHR*", "rev-vdW-DF2": -2.53, "r²SCAN+rVV10": -2.57, "optB88-vdW": -2.76, "BEEF-vdW": -2.36}], "agreement": {"margin": 0.1, "all methods": {"on_each_member's_sign": {"agree": 2, "disagree": 0}, "on_each_pair's_order": {"agree": 1, "disagree": 0}}, "r²SCAN+rVV10 against rev-vdW-DF2": {"on_each_member's_sign": {"agree": 2, "disagree": 0}, "on_each_pair's_order": {"agree": 1, "disagree": 0}, "mean_difference": -0.05, "mean_absolute_difference_as_percent_of_the_mean_size": 2.2, "mean_absolute_difference_in_changes_between_members_as_percent_of_their_mean_size": 3.3}, "optB88-vdW against rev-vdW-DF2": {"on_each_member's_sign": {"agree": 2, "disagree": 0}, "on_each_pair's_order": {"agree": 1, "disagree": 0}, "mean_difference": -0.24, "mean_absolute_difference_as_percent_of_the_mean_size": 10.8, "mean_absolute_difference_in_changes_between_members_as_percent_of_their_mean_size": 3.3}, "BEEF-vdW against rev-vdW-DF2": {"on_each_member's_sign": {"agree": 2, "disagree": 0}, "on_each_pair's_order": {"agree": 1, "disagree": 0}, "mean_difference": 0.22, "mean_absolute_difference_as_percent_of_the_mean_size": 9.9, "mean_absolute_difference_in_changes_between_members_as_percent_of_their_mean_size": 16.4}}}, {"quantity": "the change of work function, in eV", "methods_and_checks": ["Plane-wave PAW DFT in VASP 6.6.1, at 0 K with no vibrations. rev-vdW-DF2 relaxed the structures, and r²SCAN+rVV10, optB88-vdW and BEEF-vdW are single points on those. These calculations missed our marks against measured monolayers, as their changes of work function are off by 69 to 87%, mostly too negative, and their energies are unchecked. A second, harder search of 55 random layers found a packing over 0.1 eV lower for 3 of them, by up to 0.3 eV (16%). It moved their changes of work function, which depend strongly on the packing, by about 0.14 eV (12%) on average, and by up to 1.6 eV."], "members": [{"member": "Si–H* + R–CH=CH₂ → Si–CH₂CH₂R*", "rev-vdW-DF2": -0.68, "r²SCAN+rVV10": -0.68, "optB88-vdW": -0.68, "BEEF-vdW": -0.68}, {"member": "Si–H* + R–C≡CH → Si–CH=CHR*", "rev-vdW-DF2": -0.91, "r²SCAN+rVV10": -0.93, "optB88-vdW": -0.91, "BEEF-vdW": -0.91}], "agreement": {"margin": 0.3, "all methods": {"on_each_member's_sign": {"agree": 2, "disagree": 0}, "on_each_pair's_order": {"agree": 0, "disagree": 0, "too_close_to_tell": 1}}, "r²SCAN+rVV10 against rev-vdW-DF2": {"on_each_member's_sign": {"agree": 2, "disagree": 0}, "on_each_pair's_order": {"agree": 0, "disagree": 0, "too_close_to_tell": 1}, "mean_difference": -0.01, "mean_absolute_difference_as_percent_of_the_mean_size": 1.3, "mean_absolute_difference_in_changes_between_members_as_percent_of_their_mean_size": null}, "optB88-vdW against rev-vdW-DF2": {"on_each_member's_sign": {"agree": 2, "disagree": 0}, "on_each_pair's_order": {"agree": 0, "disagree": 0, "too_close_to_tell": 1}, "mean_difference": 0.0, "mean_absolute_difference_as_percent_of_the_mean_size": 0.0, "mean_absolute_difference_in_changes_between_members_as_percent_of_their_mean_size": null}, "BEEF-vdW against rev-vdW-DF2": {"on_each_member's_sign": {"agree": 2, "disagree": 0}, "on_each_pair's_order": {"agree": 0, "disagree": 0, "too_close_to_tell": 1}, "mean_difference": 0.0, "mean_absolute_difference_as_percent_of_the_mean_size": 0.0, "mean_absolute_difference_in_changes_between_members_as_percent_of_their_mean_size": null}}}]}